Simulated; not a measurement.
{"film": "amorphous Ga–Zn oxide (Ga:Zn = 1:2)", "defect": "one F in place of an O", "series": "F atoms in place of O in amorphous Ga–Zn oxide (Ga:Zn = 1:2), from site to site", "method": "Plane-wave PAW DFT in our DFT code, at the one k-point (¼, ¼, ¼) and at the film's own fixed lattice. r²SCAN found the structures, with the middle of a smooth cutoff at 330 eV in the searches and then at 540 eV. HSE06, DD-PBE0 and HISS are single points at those structures, at 510 eV. DD-PBE0 has 1/ε∞ = 0.302 of exact exchange, by the film's calculated ε∞, and HISS is a double range-separated hybrid. An even number of electrons was relaxed without spin, and then tested for a lower magnetic state in r²SCAN, but not in the hybrids. \"HSE06, relaxed\" is no single point, but has each structure converged again in HSE06. At each charge DFT relaxed starting structures about the site. Where a first round of those gave a form of the wanted sort, with an even number of electrons, a learned potential proposed more. The lowest form of that sort was taken, which needn't be the lowest in the cell. Where hops were searched, it then settled, step by step, into any lower minimum that it reaches with its charge kept, either over less than 0.2 eV or, if that minimum is no hop away, by a way no higher than its lowest hop. The film wasn't annealed about it. At +1 it's the ion F⁻ at the chosen O's site, or within 2.5 Å of it. At −1, r²SCAN searched for a form that traps two further electrons on metals, of which one lies within 4.2 Å of that site or of the ion. Where there is none, or the level (+1/−1) lies over the conduction edge, it's a shallow donor as far as this search shows, and any such trap is at most metastable. Its starts had the ion at or beside its site, so that form and level are for an ion that has had no time to diffuse away. Parting into a neutral vacancy and a distant ion is often lower, and is estimated apart, where both were calculated. That adds the vacancy's formation energy to that of the added ion that is its cell's lowest in r²SCAN, with no interaction or barrier. Charge 0 wasn't searched, since all three traps of one electron that we tested gave it to the band in a larger cell. A hop moves the defect by over 1.5 Å, or changes which anions are bonded to each other. It keeps its charge all the way, and in r²SCAN has a barrier back of at least 0.15 eV. Ways on which the charge leaves for a band weren't aimed at, and don't count. A move of under 2.5 Å counts only if the ion both loses a metal and gains one. Changing places with an O was hardly searched. A hop may only cross the void that it's in, and leaving that can take several times as much, so the lowest doesn't show how mobile it is. Its hops were aimed at places between the film's atoms. Most leave its own site vacant, though an O may move in. Those by way of a second vacancy, which may be far lower, weren't searched. A hop's barrier is r²SCAN's highest saddle over the start, with no zero-point energy or correction for images. Where it has several, those within 0.1 eV of that one were tested too, and some lower ones, as where its prefactor is large. Its rate adds the waiting time over any of them that lengthens the wait by a quarter or more in some method. An untested one may still be the slowest. A rate is along that one way, and counts no time in any minimum but the start. A hop's end may fall further. A single hop may be undone, so these aren't the activation energies of diffusion. Climbing-image nudged elastic bands (NEBs) ran towards the likeliest neighbouring minima. A saddle was sought at each hump, and any that converged was relaxed down both sides, until saddles, or NEBs with no hump, joined the two ends, or a few rounds had run. The lowest hops found are given, with each sort of end in turn. Rates are from harmonic transition-state theory with quantum modes and no thermal expansion, times Skodje and Truhlar's tunnelling factor for a parabolic barrier. A prefactor is one saddle's rate divided by exp(−barrier/kT), so it includes the zero-point energy, which the barrier leaves out. Every method's rate has r²SCAN's prefactor, in which any other mode within 15 cm⁻¹ of zero counts as 15. The modes are the whole cell's, at the lower cutoff. Structures and charges are r²SCAN's. A way that was still unjoined after a few rounds of NEBs was dropped, unless those put it under every joined hop, in which case more were run. In, Ga and Zn count as bonded to O, F or N within 2.65, 2.35 and 2.5 Å, and to Cl within 0.35 more. Two anions are bonded within 2.1 Å, or 2.3 with Cl. A metal's count of O leaves out an added O₂. Its bond to O is broken or made if it passes that length by 0.15 Å on both sides.", "film's_making": "The film is modelled by 7 cubic, periodic and stoichiometric cells of 156 atoms, with no surface and no hydrogen of their own. A learned potential cooled each from a melt, at 30 K/ps from 1,900 to 700 K, at no pressure. Most compositions were cooled more slowly, but those like this one then tend to crystallise. 1 more of this film's cells was dropped for beginning to crystallise. r²SCAN relaxed the cells to zero pressure, though a cube keeps a shear stress of about 1 GPa, and aged them: it put a vacancy (neutral, and +2) or a proton at each O, or a hydride beside each metal atom, relaxed, undid that and relaxed again, and kept any form that was over 0.04 eV lower with no O–O or metal–metal bond. A wider search can still find lower ones. A sputtered or ALD film isn't made so, and its structure may differ.", "known_errors": "At 14 sites of seven such defects in two compositions, r²SCAN's search was repeated with about twice the starts and paths. Two, of F and Cl in an O's place, found lower starts and hadn't ended. Of the others' 14 lowest barriers, eight stayed within 0.05 eV, and six fell, by 3 to 23%, so a lower hop is often missed. Converged again in cells four times as large, in r²SCAN at the lower cutoff, 13 barriers moved by 0.06 eV (root mean square; 4% of their mean), and one of them by about 20%. Another, which moves 26 atoms, didn't converge there. At the same structures, 94 r²SCAN barriers, none of them O₂'s, differed in VASP by 0.05 eV (root mean square; 4% of their mean), and the oxide ion's by 9%. Against the RPA at the same structures, 131 barriers of F, Cl, N₂ and the oxide ion differed by 8% in r²SCAN, 4% in HSE06, 5% in DD-PBE0 and 14% in HISS (root mean squares, over their mean of 1.3 eV). These defects' prefactors weren't tested, and nor was the harmonic approximation.", "lab_check": "We know of no measured barrier or rate that is surely this defect's, so these values are unchecked.", "cell": {"atoms": "Ga24 Zn48 O84", "side_Å": 12.67, "film's_density_g/cm³": 5.14}, "site": "cell 5, site 116 (Ga2Zn), an O that was chosen at random, apart from its cell's others", "charges": [{"charge": "+1", "start": {"it_is": "a fluoride ion", "its_anions": [{"atom": "F", "its_metals_(and_how_many_O_each_has)": "Ga at 1.95 Å (4 O), Zn at 2.12 Å (3 O)", "Bader_charge_e": -0.8}]}, "search": "72 relaxations at neighbouring places, 45 NEBs and 34 saddles, some of which may be the same", "hops": [{"hop": "F moves to another place", "its_move_Å": 2.08, "its_metals": {"kept": "Ga", "lost": "Zn", "gained": "Ga"}, "from_its_site_at_the_start_and_the_end_Å": [0.2, 2.1], "an_O_ends_within_1_Å_of_where_it_was": true, "saddles_on_the_way": 2, "film's_change": {"furthest_move": "O by 2.62 Å", "move_over_0.5_Å": "8 O, 1 F, 6 Zn and 2 Ga", "bonds_broken": "2 Ga–O and 6 Zn–O", "bonds_made": "2 Ga–O and 7 Zn–O"}, "saddle": {"its_unstable_mode_moves_most": "O", "its_anions": [{"atom": "F", "its_metals_(and_how_many_O_each_has)": "Ga at 1.85 Å (3 O), Ga at 2.20 Å (4 O)", "Bader_charge_e": -0.78}], "moving_O's_metals": "Ga at 1.78 Å (4 O), Zn at 1.86 Å (4 O), Zn at 2.45 Å (5 O)", "atoms_within_3.5_Å_of_the_moving_O_xyz": "O 0.00 0.00 0.00; Ga -1.27 0.78 0.97; Zn 1.46 0.99 -0.57; Zn -1.16 -2.13 0.35; F -1.60 1.82 -0.93; O -2.02 -0.96 1.65; O 0.56 -2.66 1.08; Ga -1.05 1.05 -2.53; O 0.18 -0.29 -3.02; O -0.44 2.42 1.87; O 2.90 -0.18 -1.13; O -1.94 -2.15 -1.47; O 2.25 2.25 0.87; Zn -0.39 -2.20 -2.58", "imaginary_wavenumber_cm⁻¹": 72}, "end": {"it_is": "a fluoride ion", "its_anions": [{"atom": "F", "its_metals_(and_how_many_O_each_has)": "Ga at 2.05 Å (4 O), Ga at 2.06 Å (4 O)", "Bader_charge_e": -0.79}]}, "end_over_the_start_eV": {"r²SCAN": 1.08, "HSE06": 1.09, "DD-PBE0": 1.14, "HISS": 1.28, "HSE06, relaxed": 1.09}, "barrier_eV": {"r²SCAN": 1.47, "HSE06": 1.46, "DD-PBE0": 1.49, "HISS": 1.6, "HSE06, relaxed": 1.46}, "barrier's_range_across_methods": {"eV": 0.14, "percent_of_their_mean": 9}, "zero-point_change_eV": -0.04, "rates": {"100 °C": {"prefactor_THz": 8.3, "log10_of_the_rate_per_second": {"r²SCAN": -6.9, "HSE06": -6.8, "DD-PBE0": -7.3, "HISS": -8.6, "HSE06, relaxed": -6.8}, "range_in_decades": 1.9}, "250 °C": {"prefactor_THz": 7.3, "log10_of_the_rate_per_second": {"r²SCAN": -1.3, "HSE06": -1.2, "DD-PBE0": -1.5, "HISS": -2.5, "HSE06, relaxed": -1.2}, "range_in_decades": 1.3}, "400 °C": {"prefactor_THz": 6.9, "log10_of_the_rate_per_second": {"r²SCAN": 1.9, "HSE06": 1.9, "DD-PBE0": 1.7, "HISS": 0.9, "HSE06, relaxed": 1.9}, "range_in_decades": 1.0}}, "notes": ["Much of the cell rearranges on the way, so its barrier and prefactor may depend strongly on the cell's size."]}], "barriers_of_the_other_hops_that_were_found,_in_r²SCAN_at_the_lower_cutoff_eV": [2.05, 2.22, 2.52, 2.55, 2.85], "notes": ["While its hops were searched, it settled 0.18 eV under the first search's lowest form, in r²SCAN, and they start from there.", "r²SCAN's search also met a minimum 0.37 eV under the start, with the defect 2.6 Å away and 12 of the atoms moved by over 0.5 Å."]}], "note_on_the_runs": "A run of rough relaxations has up to four, with the time of all and the steps of the longest.", "run_times": ["rough r²SCAN relaxations of a search, in our DFT code, 20 runs (156 atoms): 207 to 1,821 s each on 4 vCPUs (AMD EPYC, AMD EPYC 9755, Intel Xeon).", "rough r²SCAN bands, with their saddles and descents, in our DFT code, 45 runs (156 atoms): 167 to 2,957 s each on 4 vCPUs (AMD EPYC, AMD EPYC 9755, Intel Xeon).", "r²SCAN saddle search and single point, in our DFT code (156 atoms): 193 s on 8 vCPUs (AMD EPYC).", "single points in HSE06, DD-PBE0, HISS, with the search for lower states, in our DFT code, 2 runs (156 atoms): 36 to 39 s each on one H100.", "HSE06 saddle search and single point, in our DFT code (156 atoms): 24 s on one H100.", "r²SCAN relaxation and single point, in our DFT code (156 atoms): 249 s on 8 vCPUs (Intel Xeon 6975P-C).", "HSE06 relaxation and single point, in our DFT code (156 atoms): 20 s on one H100.", "the whole cell's rough r²SCAN force constants, by finite differences, in our DFT code, 2 runs (156 atoms): 169 to 171 s each on one H100."]}